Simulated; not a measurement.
{"material": "P4/nmm SrTiN₂(001) on F-43m CdSe(100)", "family": "junctions of semiconductors and insulators", "design": {"substrate": "CdSe F-43m", "film": "SrTiN2", "fit": 1}, "method": "One abrupt interface between two stoichiometric slabs in vacuum, at 0 K, with the film strained to the substrate. Each crystal was relaxed beforehand in r²SCAN+rVV10 in VASP. The learned potential PET-MAD ranked its faces and endings, and with D3 chose the arrangement, and but for a ferromagnet set the film's thinning and inner displacements and each slab's far face, which DFT holds as they are. r²SCAN+rVV10 in our DFT code (PAW, 480 eV, dipole correction) relaxed up to 6 Å on each side of the interface, and the same atoms of each slab alone, for up to three pairs of endings. The values are those of the pair with the highest work of separation less what its two cuts cost in the potential. Band edges are those of the unstrained bulk crystals in HSE06, plus any spin–orbit shift from r²SCAN in VASP, lined up by the atoms' potentials in each slab's middle, and followed to the interface along any field there.", "check_against_measurements": {"summary": "The valence offsets were compared with published measurements on 103 pairs, whatever face was measured, and the conduction offsets on 40, many of them derived from measured gaps. They were 0.91 and 0.93 eV off (root mean square). Half of the valence offsets were within 0.38 eV, but 19 missed by over 1 eV, and the worst by 3.9 eV. Sorted afterwards, those with a face that is said to be made neutral by a partly filled plane, or with a warning of a field, did no better than predicting no change, and those with a gap of over 6 eV were about 1.2 eV off. The work and the dipole are unchecked. About a fifth of the library was added after this comparison: most of its magnets, ordered alloys and semimetals, every crystal of over 24 atoms, and those with Pr, Nd or a noble gas.", "properties": {"valence offset": {"bar": "missed, with a mean error in a change of 0.92 eV, against a bar of 0.35 and 1.76 for predicting no change", "least_change_taken_as_resolved": "0.95 eV"}, "conduction offset": {"bar": "missed, with a mean error in a change of 0.70 eV, against a bar of 0.35 and 1.42 for predicting no change", "least_change_taken_as_resolved": "0.95 eV"}}}, "known_limit": "Where a line on other endings gives only their values, their warnings weren't printed. Such an ending may have a field, charge in its bands, next to no gap or rearranged atoms, as about half of those in a test of junctions did. Our DFT code often warns that a k-mesh, which is shifted off Γ, lacks the crystal's symmetry. For 107 bulk crystals with that warning, the HSE06 gaps were within 0.1 eV of VASP's. Its effect on the slabs is untested.", "warnings": ["CdSe's bare levels, and so the dipole, are those of its partly filled plane, and may be far from a real surface's.", "Nothing tests whether the two crystals would react, or whether this interface could be grown. Other faces, endings or oxygen contents can give very different values."], "caution": "Some of these results are doubtful; see the notes after them.", "substrate": {"formula": "CdSe", "space_group": "F-43m", "lattice_lengths_A": [6.111, 6.111, 6.111], "face": "(100)", "cells_in_the_ending": 2, "outer_planes_before_relaxing": "Cd, Se₂ at 1.5 Å", "hse06_gap_eV": 1.39, "spin_orbit_coupling_included": true, "bare_ionisation_energy_eV": 5.83, "bare_electron_affinity_eV": 4.44}, "film": {"formula": "SrTiN2", "space_group": "P4/nmm", "lattice_lengths_A": [3.877, 3.877, 7.692], "face": "(001)", "cells_in_the_ending": 1, "outer_planes_before_relaxing": "SrN, Ti at 1.9 Å, N₂ at 2.6 Å", "hse06_gap_eV": 1.92, "spin_orbit_coupling_included": true, "bare_ionisation_energy_eV": 3.18, "bare_electron_affinity_eV": 1.27}, "fit": "5 cells of SrTiN₂(001) on 4 of CdSe(100), with [2-10] along [01-1], in 74.7 Å² and 184 atoms; the film is strained by −0.3% and −0.3% in the plane and +0.4% along its normal", "values": {"valence_offset_eV": 0.72, "conduction_offset_eV": 1.24, "work_of_separation_J_per_m2": 0.86, "shortest_distance_across_A": 2.19, "interface_dipole_eV": -1.93, "alignment": "staggered (type II), with the lower conduction edge in CdSe and the higher valence edge in SrTiN₂"}, "standard_errors": {}, "definitions": {"valence_offset_eV": "The film's valence edge less the substrate's.", "conduction_offset_eV": "The film's conduction edge less the substrate's.", "work_of_separation_J_per_m2": "The energy to part the interface into two relaxed slabs, with the film still strained.", "shortest_distance_across_A": "The shortest distance between an atom of the substrate and one of the film.", "interface_dipole_eV": "How far joining raises the film's levels against the substrate's, from where a common vacuum level puts them."}, "search": ["the learned potential PET-MAD, with D3's dispersion, relaxed 32 placings of 2 pairs of endings, and has a work of separation of 0.93 J/m² for this one", "CdSe(100) is made neutral by a partly filled outer plane, and ends, before relaxing and in 2 cells of its face, in Cd, Se₂ at 1.5 Å", "SrTiN₂ ends, before relaxing and in one cell of its face, in SrN, Ti at 1.9 Å, N₂ at 2.6 Å"], "other_endings": ["in the same DFT with CdSe ending in Se, Cd₂ at 1.5 Å, which ranks 0.76 J/m² behind: valence offset +1.52 eV, conduction offset +2.04 eV, dipole −2.39 eV and work of separation 0.40 J/m²"], "bonding": "shortest distance across 2.19 Å (N–Cd, the film's atom first); contacts within 1.17 times their covalent radii and 0.7 Å of both atoms' shortest: N–Cd 2.7 per nm² at 2.19–2.20 Å, Sr–Se 8.0 per nm² at 3.13–3.52 Å", "structure": {"cell_A": [[0.0, 8.642, 0.0], [-8.642, 0.0, 0.0], [0.0, 0.0, 60.48]], "symbols": "Cd Se Se Cd Cd Se Se Cd Cd Se Se Cd Cd Se Se Cd Cd Se Se Cd Cd Se Se Cd Cd Se Se Cd Cd Se Se Cd Cd Se Se Cd Cd Se Se Cd Cd Se Se Cd Cd Se Se Cd Cd Se Se Cd Cd Se Se Cd Cd Se Se Cd Cd Se Se Cd Sr N Ti N N Ti N Sr Sr N Ti N N Ti N Sr Sr N Ti N N Ti N Sr Sr N Ti N N Ti N Sr Sr N Ti N N Ti N Sr Sr N Ti N N Ti N Sr Sr N Ti N N Ti N Sr Sr N Ti N N Ti N Sr Sr N Ti N N Ti N Sr Sr N Ti N N Ti N Sr Sr N Ti N N Ti N Sr Sr N Ti N N Ti N Sr Sr N Ti N N Ti N Sr Sr N Ti N N Ti N Sr Sr N Ti N N Ti N Sr", "substrate_atoms": 64, "positions_from_the_learned_potential_A": [[-0.01, 8.64, 7.62], [-6.77, 4.32, 7.74], [-1.88, 4.32, 7.73], [-2.16, 6.48, 9.29], [-2.17, 2.16, 9.29], [-0.0, 2.15, 10.84], [-0.01, 6.5, 10.84], [-4.32, 4.32, 12.36], [-8.64, 4.32, 12.36], [-6.48, 4.32, 13.89], [-2.16, 4.32, 13.89], [-6.48, 2.16, 15.41], [-2.16, 2.16, 15.41], [-0.0, 2.16, 16.94], [0.0, 6.48, 16.94], [-0.0, 0.0, 18.47], [0.0, 4.32, 18.47], [-6.48, 4.32, 20.0], [-2.16, 4.32, 20.0], [-2.16, 6.48, 21.53], [-2.16, 2.16, 21.53], [0.0, 2.16, 23.05], [0.0, 6.48, 23.05], [-0.0, 0.0, 24.58], [0.0, 4.32, 24.58], [-6.48, 4.33, 26.2], [-2.15, 4.22, 26.06], [-6.41, 2.18, 27.76], [-6.48, 6.52, 27.71], [-0.03, 2.46, 29.31], [-0.21, 7.09, 29.05], [-0.98, 4.82, 30.0], [-4.33, 4.31, 7.62], [-2.45, 8.64, 7.74], [-6.21, 8.64, 7.73], [-6.49, 2.16, 9.29], [-6.49, 6.48, 9.29], [-4.33, 6.47, 10.84], [-4.33, 2.17, 10.84], [-8.64, 8.64, 12.36], [-4.32, 8.64, 12.36], [-2.16, 0.0, 13.89], [-6.48, 8.64, 13.89], [-2.16, 6.48, 15.41], [-6.48, 6.48, 15.41], [-4.32, 6.48, 16.94], [-4.32, 2.16, 16.94], [-4.32, 4.32, 18.47], [-4.32, 0.0, 18.47], [-2.16, 0.0, 20.0], [-6.48, 0.0, 20.0], [-6.48, 2.16, 21.53], [-6.48, 6.48, 21.53], [-4.32, 6.48, 23.05], [-4.32, 2.16, 23.05], [-4.32, 4.32, 24.58], [-4.32, 0.0, 24.58], [-2.17, 0.07, 26.06], [-6.48, 0.03, 26.18], [-2.23, 6.46, 27.34], [-2.1, 2.15, 27.67], [-4.21, 5.99, 29.1], [-4.16, 1.87, 29.32], [-3.07, 8.17, 29.98], [-8.06, 1.34, 52.86], [-0.29, 7.38, 52.7], [-0.29, 7.38, 50.88], [-1.16, 0.47, 50.22], [-7.21, 8.25, 50.22], [-8.07, 1.33, 49.56], [-8.07, 1.33, 47.73], [-0.3, 7.38, 47.62], [-8.07, 1.33, 45.12], [-0.3, 7.38, 45.01], [-0.3, 7.38, 43.18], [-1.16, 0.47, 42.51], [-7.21, 8.24, 42.51], [-8.07, 1.33, 41.84], [-8.07, 1.33, 40.01], [-0.3, 7.38, 39.9], [-8.07, 1.33, 37.4], [-0.3, 7.38, 37.29], [-0.3, 7.37, 35.45], [-1.18, 0.45, 34.8], [-7.21, 8.22, 34.87], [-8.06, 1.34, 34.19], [-7.99, 1.3, 32.41], [-0.17, 7.45, 32.12], [-4.61, 3.07, 52.86], [-5.47, 0.47, 52.7], [-5.48, 0.47, 50.88], [-6.35, 2.2, 50.22], [-3.76, 1.33, 50.22], [-4.62, 3.06, 49.56], [-4.62, 3.06, 47.73], [-5.48, 0.47, 47.62], [-4.62, 3.06, 45.12], [-5.48, 0.47, 45.01], [-5.48, 0.47, 43.18], [-6.35, 2.19, 42.51], [-3.75, 1.33, 42.51], [-4.62, 3.06, 41.84], [-4.62, 3.06, 40.01], [-5.48, 0.47, 39.9], [-4.62, 3.06, 37.4], [-5.48, 0.47, 37.29], [-5.48, 0.46, 35.46], [-6.35, 2.19, 34.9], [-3.74, 1.31, 34.79], [-4.63, 3.05, 34.19], [-4.69, 3.09, 32.42], [-5.55, 0.54, 32.02], [-6.34, 6.52, 52.86], [-7.2, 3.93, 52.7], [-7.21, 3.93, 50.88], [-8.08, 5.65, 50.22], [-5.48, 4.79, 50.22], [-6.35, 6.52, 49.56], [-6.34, 6.52, 47.73], [-7.21, 3.92, 47.62], [-6.35, 6.52, 45.12], [-7.21, 3.92, 45.01], [-7.21, 3.92, 43.18], [-8.07, 5.65, 42.51], [-5.48, 4.79, 42.51], [-6.35, 6.52, 41.84], [-6.34, 6.52, 40.01], [-7.21, 3.92, 39.9], [-6.35, 6.52, 37.4], [-7.21, 3.92, 37.29], [-7.22, 3.93, 35.46], [-8.11, 5.64, 34.79], [-5.48, 4.8, 34.88], [-6.35, 6.51, 34.15], [-6.36, 6.5, 32.37], [-7.11, 3.84, 31.97], [-2.88, 8.25, 52.86], [-3.75, 5.65, 52.7], [-3.75, 5.66, 50.88], [-4.62, 7.38, 50.22], [-2.03, 6.52, 50.22], [-2.89, 8.25, 49.56], [-2.89, 8.24, 47.73], [-3.75, 5.65, 47.62], [-2.89, 8.25, 45.12], [-3.75, 5.65, 45.01], [-3.75, 5.65, 43.18], [-4.62, 7.38, 42.51], [-2.03, 6.52, 42.51], [-2.89, 8.24, 41.84], [-2.89, 8.24, 40.01], [-3.75, 5.65, 39.9], [-2.89, 8.25, 37.4], [-3.75, 5.65, 37.29], [-3.75, 5.66, 35.45], [-4.59, 7.38, 34.76], [-2.02, 6.51, 34.72], [-2.89, 8.25, 34.07], [-2.86, 8.26, 32.21], [-3.88, 5.59, 32.14], [-1.15, 4.79, 52.86], [-2.02, 2.2, 52.7], [-2.02, 2.2, 50.88], [-2.89, 3.92, 50.22], [-0.3, 3.06, 50.22], [-1.16, 4.79, 49.56], [-1.16, 4.79, 47.73], [-2.02, 2.2, 47.62], [-1.16, 4.79, 45.12], [-2.02, 2.19, 45.01], [-2.02, 2.2, 43.18], [-2.89, 3.92, 42.51], [-0.3, 3.06, 42.51], [-1.16, 4.79, 41.84], [-1.16, 4.79, 40.01], [-2.02, 2.2, 39.9], [-1.16, 4.79, 37.4], [-2.02, 2.19, 37.29], [-2.02, 2.19, 35.45], [-2.87, 3.94, 34.8], [-0.31, 3.07, 34.8], [-1.16, 4.78, 34.07], [-1.19, 4.75, 32.21], [-2.03, 2.19, 31.96]], "relaxed_positions_A": [[-0.01, 8.64, 7.62], [-6.77, 4.32, 7.74], [-1.88, 4.32, 7.73], [-2.16, 6.48, 9.29], [-2.17, 2.16, 9.29], [-0.0, 2.15, 10.84], [-0.01, 6.5, 10.84], [-4.32, 4.32, 12.36], [-8.64, 4.32, 12.36], [-6.48, 4.32, 13.89], [-2.16, 4.32, 13.89], [-6.48, 2.16, 15.41], [-2.16, 2.16, 15.41], [0.0, 2.16, 16.94], [0.0, 6.48, 16.94], [0.0, 0.0, 18.47], [0.0, 4.32, 18.47], [-6.48, 4.32, 20.0], [-2.16, 4.32, 20.0], [-2.16, 6.48, 21.53], [-2.16, 2.16, 21.53], [0.0, 2.16, 23.05], [0.0, 6.48, 23.05], [0.0, 0.0, 24.58], [0.0, 4.32, 24.58], [-6.48, 4.32, 26.17], [-2.15, 4.25, 26.04], [-6.44, 2.17, 27.76], [-6.46, 6.51, 27.71], [-0.05, 2.42, 29.28], [-0.13, 7.04, 29.04], [-0.93, 4.79, 30.05], [-4.33, 4.31, 7.62], [-2.45, 8.64, 7.74], [-6.21, 8.64, 7.73], [-6.49, 2.16, 9.29], [-6.49, 6.48, 9.29], [-4.33, 6.47, 10.84], [-4.33, 2.17, 10.84], [-8.64, 8.64, 12.36], [-4.32, 8.64, 12.36], [-2.16, 0.0, 13.89], [-6.48, 8.64, 13.89], [-2.16, 6.48, 15.41], [-6.48, 6.48, 15.41], [-4.32, 6.48, 16.94], [-4.32, 2.16, 16.94], [-4.32, 4.32, 18.47], [-4.32, 0.0, 18.47], [-2.16, 0.0, 20.0], [-6.48, 0.0, 20.0], [-6.48, 2.16, 21.53], [-6.48, 6.48, 21.53], [-4.32, 6.48, 23.05], [-4.32, 2.16, 23.05], [-4.32, 4.32, 24.58], [-4.32, 0.0, 24.58], [-2.16, 0.07, 26.04], [-6.48, 0.03, 26.15], [-2.17, 6.48, 27.37], [-2.14, 2.17, 27.67], [-4.18, 5.99, 29.07], [-4.2, 1.9, 29.3], [-3.18, 8.21, 30.04], [-8.08, 1.33, 52.88], [-0.3, 7.37, 52.71], [-0.31, 7.37, 50.9], [-1.17, 0.46, 50.23], [-7.22, 8.24, 50.23], [-8.09, 1.32, 49.57], [-8.09, 1.32, 47.74], [-0.31, 7.37, 47.63], [-8.09, 1.32, 45.14], [-0.31, 7.37, 45.02], [-0.31, 7.37, 43.19], [-1.17, 0.46, 42.52], [-7.22, 8.23, 42.52], [-8.09, 1.32, 41.85], [-8.09, 1.32, 40.02], [-0.31, 7.37, 39.91], [-8.09, 1.32, 37.41], [-0.31, 7.37, 37.3], [-0.31, 7.37, 35.48], [-1.19, 0.44, 34.81], [-7.22, 8.22, 34.87], [-8.08, 1.32, 34.2], [-8.03, 1.3, 32.42], [-0.19, 7.43, 32.15], [-4.62, 3.06, 52.88], [-5.49, 0.46, 52.71], [-5.49, 0.46, 50.9], [-6.36, 2.19, 50.23], [-3.77, 1.32, 50.23], [-4.63, 3.05, 49.57], [-4.63, 3.05, 47.74], [-5.49, 0.46, 47.63], [-4.63, 3.05, 45.14], [-5.49, 0.46, 45.02], [-5.49, 0.46, 43.19], [-6.36, 2.18, 42.52], [-3.77, 1.32, 42.52], [-4.63, 3.05, 41.85], [-4.63, 3.05, 40.02], [-5.49, 0.46, 39.91], [-4.63, 3.05, 37.41], [-5.49, 0.46, 37.3], [-5.49, 0.45, 35.48], [-6.36, 2.18, 34.88], [-3.75, 1.3, 34.81], [-4.63, 3.05, 34.2], [-4.68, 3.08, 32.43], [-5.58, 0.53, 32.1], [-6.35, 6.51, 52.88], [-7.22, 3.92, 52.71], [-7.22, 3.92, 50.9], [-8.09, 5.64, 50.23], [-5.5, 4.78, 50.23], [-6.36, 6.51, 49.57], [-6.36, 6.51, 47.74], [-7.22, 3.91, 47.63], [-6.36, 6.51, 45.14], [-7.22, 3.91, 45.02], [-7.22, 3.91, 43.19], [-8.09, 5.64, 42.52], [-5.49, 4.78, 42.52], [-6.36, 6.51, 41.85], [-6.36, 6.51, 40.02], [-7.22, 3.91, 39.91], [-6.36, 6.51, 37.41], [-7.22, 3.91, 37.3], [-7.23, 3.92, 35.48], [-8.12, 5.63, 34.79], [-5.49, 4.79, 34.87], [-6.36, 6.51, 34.17], [-6.37, 6.5, 32.38], [-7.12, 3.83, 32.09], [-2.89, 8.24, 52.88], [-3.76, 5.64, 52.71], [-3.76, 5.65, 50.9], [-4.63, 7.37, 50.23], [-2.04, 6.51, 50.23], [-2.9, 8.24, 49.57], [-2.9, 8.24, 47.74], [-3.76, 5.64, 47.63], [-2.9, 8.24, 45.14], [-3.76, 5.64, 45.02], [-3.77, 5.64, 43.19], [-4.63, 7.37, 42.52], [-2.04, 6.51, 42.52], [-2.9, 8.24, 41.85], [-2.9, 8.24, 40.02], [-3.76, 5.64, 39.91], [-2.9, 8.24, 37.41], [-3.76, 5.64, 37.3], [-3.76, 5.65, 35.48], [-4.6, 7.38, 34.78], [-2.04, 6.51, 34.73], [-2.9, 8.23, 34.09], [-2.87, 8.26, 32.22], [-3.89, 5.58, 32.17], [-1.16, 4.78, 52.88], [-2.03, 2.19, 52.71], [-2.03, 2.19, 50.9], [-2.9, 3.92, 50.23], [-0.31, 3.05, 50.23], [-1.17, 4.78, 49.57], [-1.17, 4.78, 47.74], [-2.04, 2.19, 47.63], [-1.17, 4.78, 45.14], [-2.04, 2.19, 45.02], [-2.04, 2.19, 43.19], [-2.9, 3.91, 42.52], [-0.31, 3.05, 42.52], [-1.17, 4.78, 41.85], [-1.17, 4.78, 40.02], [-2.04, 2.19, 39.91], [-1.17, 4.78, 37.41], [-2.04, 2.19, 37.3], [-2.04, 2.19, 35.47], [-2.88, 3.93, 34.82], [-0.32, 3.07, 34.81], [-1.18, 4.78, 34.1], [-1.21, 4.75, 32.22], [-2.04, 2.18, 32.05]], "largest_force_eV_per_A": 0.033}, "notes_on_the_results": {"warnings": ["The interface has rearranged, moving an atom of Cd in CdSe by 1.4 Å. The work includes that, and another search could end elsewhere."]}, "run_times": ["structure search with the learned potential PET-MAD and D3 (184 atoms): 356 s on 16 vCPUs (AMD EPYC).", "r²SCAN+rVV10 potentials and edges of a bulk crystal in our DFT code, 2 runs (2 to 8 atoms): 6 to 14 s each on 16 vCPUs (AMD EPYC, Intel Xeon).", "HSE06 band edges of a bulk crystal in our DFT code, 2 runs (2 to 8 atoms): 4 to 11 s each on 16 vCPUs (AMD EPYC, Intel Xeon).", "r²SCAN+rVV10 relaxation of a slab in our DFT code, 5 runs (64 to 184 atoms): 78 to 1,144 s each on 16 vCPUs (AMD EPYC, Intel Xeon).", "r²SCAN+rVV10 single point of a slab in our DFT code, 2 runs (184 atoms): 388 to 627 s each on 60 vCPUs (AMD EPYC).", "r²SCAN+rVV10 single point of a slab in our DFT code, 3 runs (64 to 120 atoms): 129 to 249 s each on 16 vCPUs (AMD EPYC)."]}